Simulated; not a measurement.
{"formula": "Cm4Zr3TiO14", "space_group": "R-3m", "property": "Bader charges", "method": {"name": "r²SCAN, with Bader's analysis of the density", "program": "our DFT code", "known_error": "In our tests on over 100 crystals, our DFT code's and VASP's mean charges of an element differed by 0.01 e in the median, and by about 0.3 e at most, in perchlorates, where our DFT code's match a calculation with all the electrons."}, "notes": ["A Bader charge is not an oxidation state: in a salt it's usually smaller, and in an alloy it also counts how the atoms share the space.", "Our own script averages the atoms' charges, and gives any maximum of the density on a bond between two like atoms of a non-metal or metalloid to those atoms.", "The values leave out spin–orbit coupling.", "The remaining notes are on the crystal's structure and ground state.", "Nearly all the compounds of Cm from which the hull is built are copies of like elements' compounds, so a missing competing phase is likelier than usual.", "The gap in r²SCAN is typically 20 to 30% too narrow, by our tests.", "With spin–orbit coupling a gap in r²SCAN is usually too narrow, so it needn't be nearer the real one than the gap without.", "r²SCAN can choose the wrong magnetic order, or give one to a crystal that really has none."], "structure": {"cell": {"a": 7.48, "c": 18.34}, "sites": [["Cm", "3a", 0, 0, 0], ["Cm", "9d", 0.5, 0, 0.5], ["Zr", "9e", 0.5, 0, 0], ["Ti", "3b", 0, 0, 0.5], ["O", "6c", 0, 0, 0.1258], ["O", "18h", 0.1313, 0.8687, 0.4447], ["O", "18h", 0.1406, 0.8594, 0.698]], "relaxed_in": "r²SCAN", "starting_structure": "a guess, made by putting other elements into another crystal's structure, with its cell estimated from like compounds, by learned potentials and a fit to DFT's volumes"}, "values": {"mean_charges_e": {"Cm": 2.15, "Zr": 2.68, "Ti": 2.39, "O": -1.36}, "mean_basin_volumes_Å3": {"Cm": 17.0, "Zr": 10.1, "Ti": 7.0, "O": 13.6}}, "ground_state": {"method": "r²SCAN", "program": "our DFT code", "energy_above_hull_meV_per_atom": 11, "magnetic_order": "ferrimagnetic"}, "notes_on_the_results": {"notes": ["The remaining notes are on the crystal's structure and ground state.", "Its opposed Cm moments are equal, as in an antiferromagnet, and it counts as ferrimagnetic only because no symmetry relates their sites."]}, "run_times": {"this_property": ["Our DFT code, r²SCAN single point with Bader charges (22 atoms, 128 k-points, spin-polarised): 34 s on 16 vCPUs (Intel Xeon)."]}}